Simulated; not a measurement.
{"series": "Adsorption of CH4 on H-ended Si", "what_changes": "the face", "about": "These values are gathered from the members' own records, and the series may have further members that aren't given here. A pair of members is compared in the methods that have both. The methods disagree on it if two put it in opposite orders, each by more than any stated margin, and it's otherwise too close to tell if one is within that margin. Signs are counted likewise. A percentage is null where the mean size is within the margin. Agreement between methods doesn't show that they're right.", "quantities": [{"quantity": "adsorption energy, in eV", "methods_and_checks": ["Plane-wave PAW DFT, with one adsorbate in a periodic slab's cell. A learned potential proposed the poses, r²SCAN+rVV10 relaxed the best, and the other functionals took its lowest structure, which they relaxed again on metals and left as it was elsewhere, so another form may be lower in them. Each value is for the lowest structure found in which the adsorbate stays whole, counted from the clean slab and the free adsorbate, and is negative for binding. A member that reacted in every start, or in effect in its lowest structure, is missing. Reactions weren't searched for and no barrier was calculated, so a member with no remark on a lower product may be only metastable too. Members can also differ in their cell, as each one's coverage shows, and unlike surfaces in their slab's thickness and in how fully they're ended."], "members": [{"member": "Si(100)-(2×1), with one H on each dimer atom", "note": "0.8 per nm²; no bond to the surface; its class is unchecked against measurements", "r²SCAN+rVV10": -0.12, "rev-vdW-DF2": -0.12, "RPBE-D3": -0.13, "HSE06-D3": -0.16, "ωB97M-V": -0.16}, {"member": "Si(110), with one H on each top Si atom", "note": "0.8 per nm²; no bond to the surface; its class is unchecked against measurements", "r²SCAN+rVV10": -0.1, "rev-vdW-DF2": -0.1, "RPBE-D3": -0.11, "HSE06-D3": -0.12, "ωB97M-V": -0.12}, {"member": "Si(111), with one H on each top Si atom", "note": "0.9 per nm²; no bond to the surface; its class is unchecked against measurements", "r²SCAN+rVV10": -0.08, "rev-vdW-DF2": -0.09, "RPBE-D3": -0.1, "HSE06-D3": -0.12, "ωB97M-V": -0.11}], "agreement": {"margin": 0.05, "all methods": {"on_each_member's_sign": {"agree": 3, "disagree": 0}, "on_each_pair's_order": {"agree": 0, "disagree": 0, "too_close_to_tell": 3}}, "rev-vdW-DF2 against r²SCAN+rVV10": {"on_each_member's_sign": {"agree": 3, "disagree": 0}, "on_each_pair's_order": {"agree": 0, "disagree": 0, "too_close_to_tell": 3}, "mean_difference": -0.00333, "mean_absolute_difference_as_percent_of_the_mean_size": 3.3, "mean_absolute_difference_in_changes_between_members_as_percent_of_their_mean_size": null}, "RPBE-D3 against r²SCAN+rVV10": {"on_each_member's_sign": {"agree": 3, "disagree": 0}, "on_each_pair's_order": {"agree": 0, "disagree": 0, "too_close_to_tell": 3}, "mean_difference": -0.0133, "mean_absolute_difference_as_percent_of_the_mean_size": 13.3, "mean_absolute_difference_in_changes_between_members_as_percent_of_their_mean_size": null}, "HSE06-D3 against r²SCAN+rVV10": {"on_each_member's_sign": {"agree": 3, "disagree": 0}, "on_each_pair's_order": {"agree": 0, "disagree": 0, "too_close_to_tell": 3}, "mean_difference": -0.0333, "mean_absolute_difference_as_percent_of_the_mean_size": 33.3, "mean_absolute_difference_in_changes_between_members_as_percent_of_their_mean_size": null}, "ωB97M-V against r²SCAN+rVV10": {"on_each_member's_sign": {"agree": 3, "disagree": 0}, "on_each_pair's_order": {"agree": 0, "disagree": 0, "too_close_to_tell": 3}, "mean_difference": -0.03, "mean_absolute_difference_as_percent_of_the_mean_size": 30.0, "mean_absolute_difference_in_changes_between_members_as_percent_of_their_mean_size": null}}}]}